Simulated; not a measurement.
{"property": "how strain changes a point defect's energies", "host": "hexagonal La2O3", "formula": "La2O3", "defect": "Zr on a site of La paired with a vacancy of O", "symbol": "Zr_La–v_O", "method": "Plane-wave PAW DFT, in a supercell of 120 sites with one k-point away from Γ, Gaussian smearing of 0.01 eV and no symmetry, at 0 K and without vibrations, dispersion or spin–orbit coupling. Each charge starts from its own lowest site, structure and spin, which a search of many sites, rebonded shapes and random moves had found in r²SCAN and HSE06, without strain and with an older build. HSE06 relaxed the atoms to 0.005 eV/Å without strain, and to 0.01 at each strain of the series. DD-r²SCAN and r²SCAN each moved the atoms again, without strain. Each method has its own lattice and elastic constants, and its cutoff's middle is 510 eV in HSE06, 570 eV in DD-r²SCAN and 570 eV in r²SCAN. DD-r²SCAN is a dielectric-dependent global hybrid on r²SCAN, whose 22.5% of exact exchange is the inverse of r²SCAN's optical permittivity. Each relaxed cell was searched for lower electronic states, with an open shell's net spin held. A strained one starts from the unstrained structure and magnetic order, so another form may come lower under strain. Dipoles come from the stress less the perfect supercell's, averaged over the defect's own symmetry. Charged formation energies have Kumagai and Oba's correction, with r²SCAN's static permittivity and its slope in the strain. Their dipoles take the band edge's own slope, in place of the program's estimated offset.", "known_error": "Against measurements, and as a share of their mean size, HSE06 missed the volumes of 12 dopants in Si, Ge, GaAs and diamond by 20% on average, the pressure shifts of 16 levels in Si, Ge, GaAs and InP by 19%, and the traceless dipoles of 6 defects in Si and diamond by 26%, with every clear sign right. Most of those levels' shifts are largely the band's own. No other host was checked, and so no oxide or nitride.", "definitions": "Strain and stress are positive in tension. The conventional cell's a lies along x and its b in the plane of x and y, and tensors are listed as xx, yy, zz, yz, xz and xy. The elastic dipole is minus the formation energy's slope in the strain, with the atoms' chemical potentials fixed. The relaxation volume is that energy's slope in the pressure, where 1 Å³ is 6.24 meV/GPa. It's the crystal's change of volume at a fixed number of sites. An atom's listed neighbours are only its nearest, and may leave out bonds that are over about a tenth longer. So these volumes and the series leave out the new site that a vacancy's atom may take elsewhere, which its formation volume and enthalpy would include. A charged defect's values depend on where its electrons go, and have the Fermi level tied to the valence band's top unless they name the conduction band. Where a strain splits either edge, dipoles and slopes take its mean, while the series takes the highest valence state and the lowest conduction one. In this host two valleys of the valence band's top are nearly level, so its slope is a blend of theirs. Under biaxial strain the crystal is a film on the named plane with a free face, and under uniaxial stress a bar along the named direction with free sides, both by linear elasticity. Slopes are for the printed orientation under each equivalent plane or direction. The series takes at each sign the one that lowers the energy most, as if the defect could turn. Each charge is oriented and turned by itself, so the difference of two charges' printed slopes needn't be a level's. The values hold only for the printed form and its copies under the host's symmetry. Any form on an unlike site or along an unlike bond wasn't strained, though it can lie close in energy and have slopes of the other sign.", "notes": ["By the search it can also take the charge -3 and -2, at which it wasn't strained.", "All the methods share a supercell and k-point that needn't have the host's symmetry. Where an unpaired electron has nearly equal orbitals to choose from, that can pick one or turn the dipole.", "In HSE06 the correction for the charge's images gives +4 Å³ of the relaxation volume of the charge +3, which is less sure for that."], "host_crystal": {"space_group": "P-3m1", "a_b_c_Å": {"HSE06": [3.919, 3.919, 6.139], "DD-r²SCAN": [3.923, 3.923, 6.111], "r²SCAN": [3.935, 3.935, 6.127]}, "volume_per_atom_Å3": {"HSE06": 16.33, "DD-r²SCAN": 16.29, "r²SCAN": 16.43}, "bulk_modulus_GPa": {"HSE06": 117, "DD-r²SCAN": 121, "r²SCAN": 116}, "elastic_constants_in_HSE06_GPa": {"C11": 215, "C12": 127, "C13": 83, "C14": 35, "C24": -35, "C33": 138, "C44": 63, "C56": 35, "C66": 44}, "band_gap_eV": {"HSE06": 5.28, "DD-r²SCAN": 6.05, "r²SCAN": 4.23}, "gap_under_pressure_meV_per_GPa": {"HSE06": 5.2, "DD-r²SCAN": 3.0, "r²SCAN": 1.8}, "dipole_to_add_per_unit_charge_for_the_conduction_band_in_HSE06_eV": [3.6, 3.6, -1.3, 0.0, 0.0, 0.0]}, "states": [{"charge": 3, "net_spin_μB": 0, "structure_in_HSE06": {"point_group_within_0.1_Å": "m", "in_words": "One Zr has 6 O at 2.13 to 2.16 Å, and lies 0.19 Å from a site of La, which in the perfect crystal has 7 neighbours at a mean 2.53 Å. A site of O, which in the perfect crystal has 4 neighbours at a mean 2.38 Å, is empty, with 3 La at 2.46 to 2.49 Å and 1 Zr at 2.63 Å from its middle. The host's other largest moves are O by 0.49 Å, O by 0.48 Å, O by 0.48 Å and O by 0.48 Å.", "nearest_atoms_Å": ["Zr 0.00 0.00 1.32", "O 1.60 0.93 0.25", "O 0.00 -1.84 0.24", "O -1.60 0.93 0.25", "O 0.00 1.80 2.51", "O 1.57 -0.91 2.49", "O -1.57 -0.91 2.49", "La 0.00 -2.32 -2.12", "La 2.04 1.17 -2.11", "La -2.04 1.17 -2.11"]}, "Bader_charges_and_volumes_in_HSE06": "Zr +2.68 e and 10.4 Å³; the perfect host's La +2.13 e and 18.6 Å³; the perfect host's O -1.42 e and 14.8 Å³", "elastic_dipole_eV": {"HSE06": [-6.3, -6.5, 1.8, 0.5, 0.0, 0.0], "DD-r²SCAN": [-8.8, -9.1, 1.1, 0.5, 0.0, 0.0], "r²SCAN": [-9.6, -9.9, 2.8, 0.5, 0.0, 0.0]}, "relaxation_volume_Å3": {"HSE06": -1.9, "DD-r²SCAN": -3.4, "r²SCAN": -2.5}, "relaxation_volume_with_the_Fermi_level_at_the_conduction_band_Å3": {"HSE06": 0.7, "DD-r²SCAN": -2.0, "r²SCAN": -1.6}, "slopes_of_the_formation_energy": {"meV_per_%_of_biaxial_strain": {"(0 0 1)": {"HSE06": 151, "DD-r²SCAN": 192, "r²SCAN": 230}}, "meV_per_%_of_strain_under_uniaxial_stress": {"[1 0 0]": {"HSE06": 29, "DD-r²SCAN": 38, "r²SCAN": 45}, "[1 1 0], [0 1 0]": {"HSE06": 24, "DD-r²SCAN": 36, "r²SCAN": 43}}}}, {"charge": 2, "net_spin_μB": 1, "structure_in_HSE06": {"point_group_within_0.04_Å": "m", "in_words": "One Zr has 6 O at 2.13 to 2.18 Å, and lies 0.15 Å from a site of La, which in the perfect crystal has 7 neighbours at a mean 2.53 Å. A site of O, which in the perfect crystal has 4 neighbours at a mean 2.38 Å, is empty, with 3 La at 2.37 to 2.40 Å and 1 Zr at 2.60 Å from its middle. The host's other largest moves are O by 0.48 Å, O by 0.48 Å, O by 0.46 Å and O by 0.42 Å. The largest moments, in μB, are 0.23 on La, 0.22 on La and 0.22 on La.", "nearest_atoms_Å": ["Zr 0.00 0.01 1.30", "O 1.64 0.95 0.33", "O 0.00 -1.89 0.32", "O -1.64 0.95 0.33", "O 0.00 1.82 2.52", "O 1.57 -0.90 2.52", "O -1.57 -0.90 2.52", "La 0.00 -2.25 -2.05", "La 1.97 1.13 -2.05", "La -1.97 1.13 -2.05"]}, "elastic_dipole_eV": {"HSE06": [-11.2, -11.2, -1.6, 0.2, 0.0, 0.0], "DD-r²SCAN": [-13.3, -13.3, -1.9, 0.2, 0.0, 0.0], "r²SCAN": [-13.4, -13.3, -0.9, 0.2, 0.0, 0.0]}, "relaxation_volume_Å3": {"HSE06": -7.3, "DD-r²SCAN": -8.1, "r²SCAN": -7.6}, "relaxation_volume_with_the_Fermi_level_at_the_conduction_band_Å3": {"HSE06": -5.6, "DD-r²SCAN": -7.1, "r²SCAN": -7.0}, "slopes_of_the_formation_energy": {"meV_per_%_of_biaxial_strain": {"(0 0 1)": {"HSE06": 204, "DD-r²SCAN": 241, "r²SCAN": 255}}, "meV_per_%_of_strain_under_uniaxial_stress": {"[1 0 0]": {"HSE06": 37, "DD-r²SCAN": 48, "r²SCAN": 51}, "[1 1 0], [0 1 0]": {"HSE06": 34, "DD-r²SCAN": 46, "r²SCAN": 48}}}}, {"charge": 1, "net_spin_μB": 0, "structure_in_HSE06": {"point_group_within_0.1_Å": "1", "in_words": "One Zr has 5 O at 2.04 to 2.21 Å, and lies 0.29 Å from a site of La, which in the perfect crystal has 7 neighbours at a mean 2.53 Å. A site of O, which in the perfect crystal has 6 neighbours at a mean 2.73 Å, is empty, with 5 La at 2.71 to 2.82 Å and 1 Zr at 2.88 Å from its middle. The host's other largest moves are O by 0.54 Å and O by 0.35 Å.", "nearest_atoms_Å": ["Zr -1.03 0.49 -0.87", "O -0.87 -1.48 -1.36", "O -2.67 1.72 -1.27", "O 0.74 1.60 -1.21", "O -0.99 0.58 -3.02", "O -2.47 -0.30 0.61", "La 2.93 0.67 -0.66", "La -0.94 -1.59 2.40", "La 1.00 1.84 2.43", "La 1.04 -2.81 -0.69", "La 3.07 -1.67 2.43"]}, "elastic_dipole_eV": {"HSE06": [-5.5, -3.0, -0.6, 1.9, 0.2, -0.1], "DD-r²SCAN": [-6.6, -4.2, -1.0, 1.8, 0.2, -0.5], "r²SCAN": [-6.6, -4.2, -0.7, 1.7, 0.2, -0.3]}, "relaxation_volume_Å3": {"HSE06": -2.7, "DD-r²SCAN": -3.5, "r²SCAN": -3.4}, "relaxation_volume_with_the_Fermi_level_at_the_conduction_band_Å3": {"HSE06": -1.9, "DD-r²SCAN": -3.0, "r²SCAN": -3.1}, "slopes_of_the_formation_energy": {"meV_per_%_of_biaxial_strain": {"(0 0 1)": {"HSE06": 79, "DD-r²SCAN": 94, "r²SCAN": 99}}, "meV_per_%_of_strain_under_uniaxial_stress": {"[1 0 0]": {"HSE06": 51, "DD-r²SCAN": 52, "r²SCAN": 51}, "[1 1 0]": {"HSE06": -3, "DD-r²SCAN": 10, "r²SCAN": 9}, "[0 1 0]": {"HSE06": -8, "DD-r²SCAN": -7, "r²SCAN": -3}}}}], "levels": [{"transition": "(+3/+2)", "above_the_valence_band_eV": {"HSE06": 3.99, "DD-r²SCAN": 4.37, "r²SCAN": 3.19}, "growth_of_its_distance_from_the_valence_band_meV_per_GPa": {"HSE06": -34, "DD-r²SCAN": -29, "r²SCAN": -32}, "growth_of_its_distance_from_the_conduction_band_meV_per_GPa": {"HSE06": 39, "DD-r²SCAN": 32, "r²SCAN": 34}}, {"transition": "(+2/+1)", "notes": ["These charges' lowest forms are different centres, on unlike sites, along unlike axes or with their parts exchanged. So this level and its shifts hold only if the defect can move from one to the other."], "above_the_valence_band_eV": {"HSE06": 4.14, "DD-r²SCAN": 4.7, "r²SCAN": 3.51}, "growth_of_its_distance_from_the_valence_band_meV_per_GPa": {"HSE06": 28, "DD-r²SCAN": 29, "r²SCAN": 26}, "growth_of_its_distance_from_the_conduction_band_meV_per_GPa": {"HSE06": -23, "DD-r²SCAN": -26, "r²SCAN": -24}}], "agreement_of_the_methods": "Each of the defect's volumes and slopes has 3 methods. Of the 20 that aren't close to zero, they differ on the sign of 2 (the volume of the charge +3 at the conduction band and the uniaxial slope for the charge +1 on [1 1 0]), and their range is a median 25% of the largest size. They agree on the order of the charges' volumes.", "series_in_HSE06": {"hydrostatic_pressure": {"volume_change_%": [-1.5, 0.0, 1.5], "pressure_GPa": [1.81, 0.0, -1.7], "band_gap_eV": [5.284, 5.28, 5.272], "charge_+3": {"change_in_formation_energy_meV": [-28, 0, 6], "the_same_at_the_conduction_band_meV": [-15, 0, -17], "mean_distance_from_Zr_to_its_6_nearest_O_Å": [2.142, 2.146, 2.149], "mean_distance_from_an_empty_site_of_O_to_its_neighbours_Å": [2.502, 2.516, 2.53]}, "charge_+2": {"change_in_formation_energy_meV": [-86, 0, 65], "the_same_at_the_conduction_band_meV": [-77, 0, 50], "mean_distance_from_Zr_to_its_6_nearest_O_Å": [2.155, 2.157, 2.158], "mean_distance_from_an_empty_site_of_O_to_its_neighbours_Å": [2.424, 2.441, 2.46]}, "charge_+1": {"change_in_formation_energy_meV": [-37, 0, 20], "the_same_at_the_conduction_band_meV": [-33, 0, 12], "mean_distance_from_Zr_to_its_5_nearest_O_Å": [2.118, 2.118, 2.118], "mean_distance_from_an_empty_site_of_O_to_its_neighbours_Å": [2.766, 2.788, 2.809]}, "(+3/+2)_above_the_valence_band_eV": [3.936, 3.994, 4.053], "(+2/+1)_between_different_centres_above_the_valence_band_eV": [4.194, 4.145, 4.099]}, "biaxial_strain_on_(0 0 1)": {"strain_%": [-2.0, -1.0, 0.0, 1.0, 2.0], "stress_GPa": [-5.24, -2.52, 0.0, 2.3, 4.39], "volume_change_per_unit_strain": 0.79, "band_gap_eV": [5.377, 5.353, 5.28, 5.163, 5.05], "rise_of_the_valence_top_beyond_its_mean_slope_meV": [62, 15, 0, 29, 56], "charge_+3": {"change_in_formation_energy_meV": [-198, -125, 0, 211, 367], "the_same_at_the_conduction_band_meV": [94, 95, 0, -139, -322], "mean_distance_from_Zr_to_its_6_nearest_O_Å": [2.14, 2.143, 2.146, 2.148, 2.15], "mean_distance_from_an_empty_site_of_O_to_its_neighbours_Å": [2.49, 2.503, 2.516, 2.527, 2.538]}, "charge_+2": {"change_in_formation_energy_meV": [-368, -194, 0, 237, 414], "the_same_at_the_conduction_band_meV": [-173, -47, 0, 4, -45], "mean_distance_from_Zr_to_its_6_nearest_O_Å": [2.147, 2.152, 2.157, 2.162, 2.171], "mean_distance_from_an_empty_site_of_O_to_its_neighbours_Å": [2.421, 2.431, 2.441, 2.452, 2.455]}, "charge_+1": {"change_in_formation_energy_meV": [-131, -73, 0, 98, 167], "the_same_at_the_conduction_band_meV": [-34, 0, 0, -19, -63], "mean_distance_from_Zr_to_its_5_nearest_O_Å": [2.116, 2.117, 2.118, 2.119, 2.12], "mean_distance_from_an_empty_site_of_O_to_its_neighbours_Å": [2.768, 2.778, 2.788, 2.797, 2.808]}, "(+3/+2)_above_the_valence_band_eV": [3.824, 3.924, 3.994, 4.019, 4.041], "(+2/+1)_between_different_centres_above_the_valence_band_eV": [4.381, 4.266, 4.145, 4.006, 3.898], "notes": ["At +1% and +2%, the two levels of the charge +2 are in reverse order, so these forms give it no stable range there, though another of its centres might."]}, "uniaxial_stress_along_[1 0 0]_unless_another_is_named": {"strain_%": [-1.0, 0.0, 1.0], "stress_GPa": [-0.83, 0.0, 0.81], "volume_change_per_unit_strain": 0.13, "band_gap_eV": [5.257, 5.28, 5.249], "rise_of_the_valence_top_beyond_its_mean_slope_meV": [35, 0, 14], "charge_+3": {"direction": ["[1 0 0]", null, "[1 1 0]"], "change_in_formation_energy_meV": [64, 0, 53], "the_same_at_the_conduction_band_meV": [-4, 0, -39], "mean_distance_from_Zr_to_its_6_nearest_O_Å": [2.145, 2.146, 2.146], "mean_distance_from_an_empty_site_of_O_to_its_neighbours_Å": [2.514, 2.516, 2.518]}, "charge_+2": {"direction": ["[1 0 0]", null, "[1 1 0]"], "change_in_formation_energy_meV": [25, 0, 53], "the_same_at_the_conduction_band_meV": [-20, 0, -9], "mean_distance_from_Zr_to_its_6_nearest_O_Å": [2.156, 2.157, 2.158], "mean_distance_from_an_empty_site_of_O_to_its_neighbours_Å": [2.439, 2.441, 2.443]}, "charge_+1": {"direction": ["[1 0 0]", null, "[0 1 0]"], "change_in_formation_energy_meV": [-18, 0, 3], "the_same_at_the_conduction_band_meV": [-41, 0, -27], "mean_distance_from_Zr_to_its_5_nearest_O_Å": [2.116, 2.118, 2.116], "mean_distance_from_an_empty_site_of_O_to_its_neighbours_Å": [2.787, 2.788, 2.789]}, "(+3/+2)_above_the_valence_band_eV": [3.954, 3.994, 3.993], "(+2/+1)_between_different_centres_above_the_valence_band_eV": [4.102, 4.145, 4.095]}}, "run_times": ["HSE06 relaxation and search for lower states of the perfect supercell, in the DFT code (120 atoms): 48 s on one H200.", "HSE06 relaxation and search for lower states, in the DFT code, 3 runs (119 atoms): 31 to 44 s each on one H100.", "HSE06 relaxations and searches for lower states under strain of the perfect supercell, in the DFT code, 5 runs (120 atoms): 47 to 87 s each on one H200.", "HSE06 relaxations and searches for lower states under strain, in the DFT code, 3 runs (119 atoms): 190 to 307 s each on one H100.", "DD-r²SCAN relaxation and search for lower states of the perfect supercell, in the DFT code (120 atoms): 39 s on one H200.", "DD-r²SCAN relaxation and search for lower states, in the DFT code, 3 runs (119 atoms): 47 to 161 s each on one H100.", "r²SCAN relaxation and search for lower states of the perfect supercell, in the DFT code (120 atoms): 177 s on 8 vCPUs (AMD EPYC).", "r²SCAN relaxation and search for lower states, in the DFT code, 3 runs (119 atoms): 367 to 2,266 s each on 8 vCPUs (AMD EPYC 9755)."]}